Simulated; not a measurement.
{"series": "Reactions of TiI4 in the gas: exchange at Ti–I", "what_changes": "the other molecule", "about": "These values are gathered from the members' own records, and the series may have further members that aren't given here. A pair of members is compared in the methods that have both. The methods disagree on it if two put it in opposite orders, each by more than any stated margin, and it's otherwise too close to tell if one is within that margin. Signs are counted likewise. A percentage is null where the mean size is within the margin. Agreement between methods doesn't show that they're right.", "quantities": [{"quantity": "the reaction's enthalpy at 298 K, in kJ/mol", "methods_and_checks": ["Single points in def2-TZVPD in PySCF, on ωB97X-D3(BJ) structures (or in a few cases ωB97X-V's) that the learned potential OrbMol-v2 proposed, with harmonic thermal terms. Each is one reaction of free molecules in the gas, which was listed by rule, and the pair may react faster in another way. Against measurements on small molecules, ωB97M-V missed three of our five marks. Its reaction enthalpies are off by 7 kJ/mol on average (8%) in 27 cases with no transition metal, which passed, and by 20 (24%) in 14 with one, which missed. Its 16 rates of abstraction are off threefold on average, which passed. Its 12 other rates are off twentyfold, and their changes between like cases by 106%, which missed. The worst are its only two of transition metals: Ti(NMe2)4 with NH3 is ten million times too slow, for no known reason, and Fe(CO)4 with H2, which changes spin, 20,000 times too fast. Its 20 activation energies are off by 7 kJ/mol (42%), which missed. In that order CCSD(T), which lacks that Ti case, is off by 6%, 16%, elevenfold, eightfold and 21%. Four more cases have no calculated rate. Nearly all the rates are of silanes and germanes, and none is of Mo, W, Ru, Rh or Ir, nor of an exchange between centres, a silylation, an addition to an oxo or a transfer of O."], "members": [{"member": "TiI4 + (CH3)2NNH2 → Ti(CH3N(CH3)NH)I3 + HI", "note": "Its own record has doubts.", "ωB97M-V": -26.4, "PBE0-D3(BJ)": -12.5, "r²SCAN-D4": -7.6}, {"member": "TiI4 + (CH3)3CNH2 → Ti((CH3)3CNH)I3 + HI", "note": "Its own record has doubts.", "ωB97M-V": 17.0, "PBE0-D3(BJ)": 30.0, "r²SCAN-D4": 33.8}, {"member": "TiI4 + Al(C2H5)3 → Ti(C2H5)I3 + Al(C2H5)2I", "note": "Its own record has doubts.", "ωB97M-V": -34.4, "PBE0-D3(BJ)": -22.5, "r²SCAN-D4": -15.6}, {"member": "TiI4 + Al(CH3)2Cl → TiClI3 + Al(CH3)2I", "note": "Its own record has doubts.", "ωB97M-V": 0.6, "PBE0-D3(BJ)": 2.6, "r²SCAN-D4": 3.0}, {"member": "TiI4 + Al(CH3)3 → Ti(CH3)I3 + Al(CH3)2I", "note": "Its own record has doubts.", "ωB97M-V": -17.4, "PBE0-D3(BJ)": -4.5, "r²SCAN-D4": 0.7}, {"member": "TiI4 + Al(N(CH3)2)3 → Ti(N(CH3)2)I3 + Al(N(CH3)2)2I", "note": "Its own record has doubts.", "ωB97M-V": -57.1, "PBE0-D3(BJ)": -51.8, "r²SCAN-D4": -44.1}, {"member": "TiI4 + AlCl3 → TiClI3 + AlCl2I", "note": "Its own record has doubts.", "ωB97M-V": -0.5, "PBE0-D3(BJ)": 1.2, "r²SCAN-D4": 2.2}, {"member": "TiI4 + AlH(CH3)2 → TiHI3 + Al(CH3)2I", "note": "Its own record has doubts.", "ωB97M-V": -4.4, "PBE0-D3(BJ)": 12.9, "r²SCAN-D4": 18.8}, {"member": "TiI4 + AlH3 → TiHI3 + AlH2I", "note": "Its own record has doubts.", "ωB97M-V": 5.2, "PBE0-D3(BJ)": 22.2, "r²SCAN-D4": 27.2}, {"member": "TiI4 + BCl3 → TiClI3 + BCl2I", "note": "Its own record has doubts.", "ωB97M-V": 16.3, "PBE0-D3(BJ)": 19.1, "r²SCAN-D4": 17.1}, {"member": "TiI4 + BH3 → TiHI3 + BH2I", "note": "Its own record has doubts.", "ωB97M-V": 83.3, "PBE0-D3(BJ)": 97.1, "r²SCAN-D4": 102.9}, {"member": "TiI4 + CH3C(O)OH → Ti(CH3C(O)O)I3 + HI", "note": "Its own record has doubts.", "ωB97M-V": -6.2, "PBE0-D3(BJ)": 8.0, "r²SCAN-D4": -2.7}, {"member": "TiI4 + CH3CH(CH3)OH → Ti(CH3CH(CH3)O)I3 + HI", "note": "Its own record has doubts.", "ωB97M-V": -46.3, "PBE0-D3(BJ)": -30.8, "r²SCAN-D4": -35.1}, {"member": "TiI4 + CH3CH2OH → Ti(CH3CH2O)I3 + HI", "note": "Its own record has doubts.", "ωB97M-V": -42.5, "PBE0-D3(BJ)": -27.1, "r²SCAN-D4": -32.5}, {"member": "TiI4 + CH3OH → Ti(CH3O)I3 + HI", "note": "Its own record has doubts.", "ωB97M-V": -38.5, "PBE0-D3(BJ)": -22.8, "r²SCAN-D4": -29.1}, {"member": "TiI4 + CH3SH → Ti(CH3S)I3 + HI", "note": "Its own record has doubts.", "ωB97M-V": 30.8, "PBE0-D3(BJ)": 34.8, "r²SCAN-D4": 35.4}, {"member": "TiI4 + Ga(CH3)3 → Ti(CH3)I3 + Ga(CH3)2I", "note": "Its own record has doubts.", "ωB97M-V": -15.4, "PBE0-D3(BJ)": -3.1, "r²SCAN-D4": 1.1}, {"member": "TiI4 + GeH4 → TiHI3 + GeH3I", "note": "Its own record has doubts.", "ωB97M-V": 80.3, "PBE0-D3(BJ)": 98.1, "r²SCAN-D4": 106.8}, {"member": "TiI4 + H2O2 → Ti(OOH)I3 + HI", "note": "Its own record has doubts.", "ωB97M-V": -24.5, "PBE0-D3(BJ)": -8.9, "r²SCAN-D4": -26.0}, {"member": "TiI4 + HBr → TiBrI3 + HI", "note": "Its own record has doubts.", "ωB97M-V": -13.0, "PBE0-D3(BJ)": -8.4, "r²SCAN-D4": -11.1}, {"member": "TiI4 + HCOOH → Ti(HCOO)I3 + HI", "note": "Its own record has doubts.", "ωB97M-V": 9.1, "PBE0-D3(BJ)": 23.6, "r²SCAN-D4": 12.3}, {"member": "TiI4 + HCl → TiClI3 + HI", "note": "Its own record has doubts.", "ωB97M-V": -14.0, "PBE0-D3(BJ)": -6.7, "r²SCAN-D4": -11.4}, {"member": "TiI4 + HN(CH3)2 → Ti(N(CH3)2)I3 + HI", "note": "Its own record has doubts.", "ωB97M-V": 10.1, "PBE0-D3(BJ)": 23.4, "r²SCAN-D4": 24.0}, {"member": "TiI4 + In(CH3)3 → Ti(CH3)I3 + In(CH3)2I", "note": "Its own record has doubts.", "ωB97M-V": -40.9, "PBE0-D3(BJ)": -29.1, "r²SCAN-D4": -26.3}, {"member": "TiI4 + N2H4 → Ti(NH2NH)I3 + HI", "note": "Its own record has doubts.", "ωB97M-V": -22.4, "PBE0-D3(BJ)": -7.9, "r²SCAN-D4": -7.5}, {"member": "TiI4 + PH3 → Ti(PH2)I3 + HI", "note": "Its own record has doubts.", "ωB97M-V": 103.5, "PBE0-D3(BJ)": 109.1, "r²SCAN-D4": 114.6}, {"member": "TiI4 + Si2Cl6 → Ti(SiCl3)I3 + SiCl3I", "note": "Its own record has doubts.", "ωB97M-V": 59.2, "PBE0-D3(BJ)": 77.3, "r²SCAN-D4": 92.3}, {"member": "TiI4 + Si2H6 → Ti(SiH3)I3 + SiH3I", "note": "Its own record has doubts.", "ωB97M-V": 56.6, "PBE0-D3(BJ)": 79.9, "r²SCAN-D4": 94.5}, {"member": "TiI4 + Si2H6 → TiHI3 + SiH3SiH2I", "note": "Its own record has doubts.", "ωB97M-V": 76.4, "PBE0-D3(BJ)": 93.3, "r²SCAN-D4": 102.3}, {"member": "TiI4 + SiCl4 → TiClI3 + SiCl3I", "note": "Its own record has doubts.", "ωB97M-V": 8.0, "PBE0-D3(BJ)": 9.0, "r²SCAN-D4": 10.0}, {"member": "TiI4 + SiH(CH3)3 → TiHI3 + SiI(CH3)3", "note": "Its own record has doubts.", "ωB97M-V": 55.2, "PBE0-D3(BJ)": 73.1, "r²SCAN-D4": 81.9}, {"member": "TiI4 + SiH2Cl2 → Ti(SiHCl2)I3 + HI", "note": "Its own record has doubts.", "ωB97M-V": 134.3, "PBE0-D3(BJ)": 144.8, "r²SCAN-D4": 164.4}, {"member": "TiI4 + SiH2Cl2 → TiClI3 + SiH2ClI", "note": "Its own record has doubts.", "ωB97M-V": 4.8, "PBE0-D3(BJ)": 6.0, "r²SCAN-D4": 6.0}, {"member": "TiI4 + SiH2Cl2 → TiHI3 + SiHCl2I", "note": "Its own record has doubts.", "ωB97M-V": 80.3, "PBE0-D3(BJ)": 97.1, "r²SCAN-D4": 104.7}, {"member": "TiI4 + SiH3N(CH3)2 → Ti(N(CH3)2)I3 + SiH3I", "note": "Its own record has doubts.", "ωB97M-V": -15.9, "PBE0-D3(BJ)": -10.9, "r²SCAN-D4": -6.2}, {"member": "TiI4 + SiH4 → Ti(SiH3)I3 + HI", "note": "Its own record has doubts.", "ωB97M-V": 135.8, "PBE0-D3(BJ)": 149.9, "r²SCAN-D4": 167.9}, {"member": "TiI4 + SiHCl3 → Ti(SiCl3)I3 + HI", "note": "Its own record has doubts.", "ωB97M-V": 132.3, "PBE0-D3(BJ)": 140.6, "r²SCAN-D4": 160.3}, {"member": "TiI4 + TiCl4 → TiClI3 + TiCl3I", "note": "Its own record has doubts.", "ωB97M-V": 0.5, "PBE0-D3(BJ)": 0.9, "r²SCAN-D4": -0.6}, {"member": "TiI4 + Zn(C2H5)2 → Ti(C2H5)I3 + Zn(C2H5)I", "note": "Its own record has doubts.", "ωB97M-V": -50.5, "PBE0-D3(BJ)": -37.4, "r²SCAN-D4": -29.4}], "agreement": {"margin": 4.0, "all methods": {"on_each_member's_sign": {"agree": 32, "disagree": 2, "too_close_to_tell": 5}, "on_each_pair's_order": {"agree": 652, "disagree": 15, "too_close_to_tell": 74}}, "PBE0-D3(BJ) against ωB97M-V": {"on_each_member's_sign": {"agree": 33, "disagree": 2, "too_close_to_tell": 4}, "on_each_pair's_order": {"agree": 674, "disagree": 8, "too_close_to_tell": 59}, "mean_difference": 11.3, "mean_absolute_difference_as_percent_of_the_mean_size": 28.0, "mean_absolute_difference_in_changes_between_members_as_percent_of_their_mean_size": 11.4}, "r²SCAN-D4 against ωB97M-V": {"on_each_member's_sign": {"agree": 32, "disagree": 1, "too_close_to_tell": 6}, "on_each_pair's_order": {"agree": 663, "disagree": 10, "too_close_to_tell": 68}, "mean_difference": 14.6, "mean_absolute_difference_as_percent_of_the_mean_size": 36.6, "mean_absolute_difference_in_changes_between_members_as_percent_of_their_mean_size": 21.1}}}, {"quantity": "the enthalpy of the fastest path's highest saddle over the free reactants at 298 K, in kJ/mol", "methods_and_checks": ["Single points in def2-TZVPD in PySCF, on ωB97X-D3(BJ) structures (or in a few cases ωB97X-V's) that the learned potential OrbMol-v2 proposed, with harmonic thermal terms. Each is one reaction of free molecules in the gas, which was listed by rule, and the pair may react faster in another way. Against measurements on small molecules, ωB97M-V missed three of our five marks. Its reaction enthalpies are off by 7 kJ/mol on average (8%) in 27 cases with no transition metal, which passed, and by 20 (24%) in 14 with one, which missed. Its 16 rates of abstraction are off threefold on average, which passed. Its 12 other rates are off twentyfold, and their changes between like cases by 106%, which missed. The worst are its only two of transition metals: Ti(NMe2)4 with NH3 is ten million times too slow, for no known reason, and Fe(CO)4 with H2, which changes spin, 20,000 times too fast. Its 20 activation energies are off by 7 kJ/mol (42%), which missed. In that order CCSD(T), which lacks that Ti case, is off by 6%, 16%, elevenfold, eightfold and 21%. Four more cases have no calculated rate. Nearly all the rates are of silanes and germanes, and none is of Mo, W, Ru, Rh or Ir, nor of an exchange between centres, a silylation, an addition to an oxo or a transfer of O."], "members": [{"member": "TiI4 + (CH3)2NNH2 → Ti(CH3N(CH3)NH)I3 + HI", "note": "Its own record has doubts.", "ωB97M-V": -8.3, "PBE0-D3(BJ)": -15.3, "r²SCAN-D4": -9.5}, {"member": "TiI4 + (CH3)3CNH2 → Ti((CH3)3CNH)I3 + HI", "note": "Its own record has doubts.", "ωB97M-V": 44.8, "PBE0-D3(BJ)": 32.9, "r²SCAN-D4": 35.2}, {"member": "TiI4 + Al(C2H5)3 → Ti(C2H5)I3 + Al(C2H5)2I", "note": "Its own record has doubts.", "ωB97M-V": -13.1, "PBE0-D3(BJ)": -13.0, "r²SCAN-D4": 13.3}, {"member": "TiI4 + Al(CH3)3 → Ti(CH3)I3 + Al(CH3)2I", "note": "Its own record has doubts.", "ωB97M-V": -1.5, "PBE0-D3(BJ)": -9.3, "r²SCAN-D4": 1.1}, {"member": "TiI4 + Al(N(CH3)2)3 → Ti(N(CH3)2)I3 + Al(N(CH3)2)2I", "note": "Its own record has doubts.", "ωB97M-V": -16.2, "PBE0-D3(BJ)": -22.3, "r²SCAN-D4": -10.9}, {"member": "TiI4 + BCl3 → TiClI3 + BCl2I", "note": "Its own record has doubts.", "ωB97M-V": 53.3, "PBE0-D3(BJ)": 46.3, "r²SCAN-D4": 59.8}, {"member": "TiI4 + CH3C(O)OH → Ti(CH3C(O)O)I3 + HI", "note": "Its own record has doubts.", "ωB97M-V": 14.8, "PBE0-D3(BJ)": 13.6, "r²SCAN-D4": 14.2}, {"member": "TiI4 + CH3CH(CH3)OH → Ti(CH3CH(CH3)O)I3 + HI", "note": "Its own record has doubts.", "ωB97M-V": 10.8, "PBE0-D3(BJ)": 5.9, "r²SCAN-D4": 4.3}, {"member": "TiI4 + CH3CH2OH → Ti(CH3CH2O)I3 + HI", "note": "Its own record has doubts.", "ωB97M-V": 14.7, "PBE0-D3(BJ)": 10.0, "r²SCAN-D4": 7.8}, {"member": "TiI4 + CH3OH → Ti(CH3O)I3 + HI", "note": "Its own record has doubts.", "ωB97M-V": 21.9, "PBE0-D3(BJ)": 17.3, "r²SCAN-D4": 13.7}, {"member": "TiI4 + CH3SH → Ti(CH3S)I3 + HI", "note": "Its own record has doubts.", "ωB97M-V": 76.3, "PBE0-D3(BJ)": 55.3, "r²SCAN-D4": 61.3}, {"member": "TiI4 + Ga(CH3)3 → Ti(CH3)I3 + Ga(CH3)2I", "note": "Its own record has doubts.", "ωB97M-V": 11.7, "PBE0-D3(BJ)": 10.4, "r²SCAN-D4": 29.1}, {"member": "TiI4 + GeH4 → TiHI3 + GeH3I", "note": "Its own record has doubts.", "ωB97M-V": 125.8, "PBE0-D3(BJ)": 111.6, "r²SCAN-D4": 126.4}, {"member": "TiI4 + H2O2 → Ti(OOH)I3 + HI", "note": "Its own record has doubts.", "ωB97M-V": 7.0, "PBE0-D3(BJ)": 0.0, "r²SCAN-D4": -16.8}, {"member": "TiI4 + HBr → TiBrI3 + HI", "note": "Its own record has doubts.", "ωB97M-V": 58.4, "PBE0-D3(BJ)": 36.4, "r²SCAN-D4": 40.3}, {"member": "TiI4 + HCOOH → Ti(HCOO)I3 + HI", "note": "Its own record has doubts.", "ωB97M-V": 24.7, "PBE0-D3(BJ)": 21.6, "r²SCAN-D4": 21.4}, {"member": "TiI4 + HCl → TiClI3 + HI", "note": "Its own record has doubts.", "ωB97M-V": 59.5, "PBE0-D3(BJ)": 41.3, "r²SCAN-D4": 41.9}, {"member": "TiI4 + HN(CH3)2 → Ti(N(CH3)2)I3 + HI", "note": "Its own record has doubts.", "ωB97M-V": 27.4, "PBE0-D3(BJ)": 17.1, "r²SCAN-D4": 13.6}, {"member": "TiI4 + In(CH3)3 → Ti(CH3)I3 + In(CH3)2I", "note": "Its own record has doubts.", "ωB97M-V": 7.1, "PBE0-D3(BJ)": 3.5, "r²SCAN-D4": 11.0}, {"member": "TiI4 + N2H4 → Ti(NH2NH)I3 + HI", "note": "Its own record has doubts.", "ωB97M-V": -22.1, "PBE0-D3(BJ)": -31.0, "r²SCAN-D4": -33.4}, {"member": "TiI4 + PH3 → Ti(PH2)I3 + HI", "note": "Its own record has doubts.", "ωB97M-V": 145.7, "PBE0-D3(BJ)": 122.8, "r²SCAN-D4": 137.0}, {"member": "TiI4 + Si2Cl6 → Ti(SiCl3)I3 + SiCl3I", "note": "Its own record has doubts.", "ωB97M-V": 219.4, "PBE0-D3(BJ)": 200.5, "r²SCAN-D4": 236.6}, {"member": "TiI4 + Si2H6 → Ti(SiH3)I3 + SiH3I", "note": "Its own record has doubts.", "ωB97M-V": 149.1, "PBE0-D3(BJ)": 132.3, "r²SCAN-D4": 163.2}, {"member": "TiI4 + Si2H6 → TiHI3 + SiH3SiH2I", "note": "Its own record has doubts.", "ωB97M-V": 104.2, "PBE0-D3(BJ)": 84.3, "r²SCAN-D4": 107.3}, {"member": "TiI4 + SiCl4 → TiClI3 + SiCl3I", "note": "Its own record has doubts.", "ωB97M-V": 125.2, "PBE0-D3(BJ)": 108.4, "r²SCAN-D4": 126.7}, {"member": "TiI4 + SiH(CH3)3 → TiHI3 + SiI(CH3)3", "note": "Its own record has doubts.", "ωB97M-V": 85.5, "PBE0-D3(BJ)": 73.6, "r²SCAN-D4": 93.4}, {"member": "TiI4 + SiH2Cl2 → Ti(SiHCl2)I3 + HI", "note": "Its own record has doubts.", "ωB97M-V": 183.4, "PBE0-D3(BJ)": 171.1, "r²SCAN-D4": 196.9}, {"member": "TiI4 + SiH2Cl2 → TiClI3 + SiH2ClI", "note": "Its own record has doubts.", "ωB97M-V": 103.1, "PBE0-D3(BJ)": 88.4, "r²SCAN-D4": 103.7}, {"member": "TiI4 + SiH2Cl2 → TiHI3 + SiHCl2I", "note": "Its own record has doubts.", "ωB97M-V": 111.9, "PBE0-D3(BJ)": 91.9, "r²SCAN-D4": 107.5}, {"member": "TiI4 + SiH3N(CH3)2 → Ti(N(CH3)2)I3 + SiH3I", "note": "Its own record has doubts.", "ωB97M-V": 51.9, "PBE0-D3(BJ)": 43.5, "r²SCAN-D4": 64.3}, {"member": "TiI4 + SiH4 → Ti(SiH3)I3 + HI", "note": "Its own record has doubts.", "ωB97M-V": 181.0, "PBE0-D3(BJ)": 170.2, "r²SCAN-D4": 193.0}, {"member": "TiI4 + SiHCl3 → Ti(SiCl3)I3 + HI", "note": "Its own record has doubts.", "ωB97M-V": 191.3, "PBE0-D3(BJ)": 171.0, "r²SCAN-D4": 196.2}, {"member": "TiI4 + TiCl4 → TiClI3 + TiCl3I", "note": "Its own record has doubts.", "ωB97M-V": 17.0, "PBE0-D3(BJ)": 10.3, "r²SCAN-D4": 23.6}, {"member": "TiI4 + Zn(C2H5)2 → Ti(C2H5)I3 + Zn(C2H5)I", "note": "Its own record has doubts.", "ωB97M-V": -4.5, "PBE0-D3(BJ)": -10.5, "r²SCAN-D4": -1.9}], "agreement": {"margin": 4.0, "all methods": {"on_each_member's_sign": {"agree": 29, "disagree": 2, "too_close_to_tell": 3}, "on_each_pair's_order": {"agree": 498, "disagree": 20, "too_close_to_tell": 43}}, "PBE0-D3(BJ) against ωB97M-V": {"on_each_member's_sign": {"agree": 31, "disagree": 0, "too_close_to_tell": 3}, "on_each_pair's_order": {"agree": 524, "disagree": 3, "too_close_to_tell": 34}, "mean_difference": -10.9, "mean_absolute_difference_as_percent_of_the_mean_size": 16.2, "mean_absolute_difference_in_changes_between_members_as_percent_of_their_mean_size": 10.1}, "r²SCAN-D4 against ωB97M-V": {"on_each_member's_sign": {"agree": 30, "disagree": 2, "too_close_to_tell": 2}, "on_each_pair's_order": {"agree": 499, "disagree": 20, "too_close_to_tell": 42}, "mean_difference": 0.297, "mean_absolute_difference_as_percent_of_the_mean_size": 13.4, "mean_absolute_difference_in_changes_between_members_as_percent_of_their_mean_size": 17.0}}}]}